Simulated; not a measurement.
{"material": "Fd-3m LaMg₂(111) on P6₃/mmc MoTe₂(0001)", "family": "metals on semiconductors and insulators", "design": {"substrate": "MoTe2", "film": "LaMg2", "fit": 1}, "method": "One abrupt interface between two stoichiometric slabs in vacuum, at 0 K, with the film strained to the substrate. Indices are on the axes of each space group's standard setting. Each crystal was relaxed beforehand in r²SCAN+rVV10 in VASP. The learned potential PET-MAD ranked its faces and endings, and with D3 chose the arrangement, and but for magnetic metals and some other magnets set the film's thinning and inner displacements and each slab's far face, which DFT holds as they are. r²SCAN+rVV10 in our DFT code (PAW, 480 eV, dipole correction) relaxed up to 6 Å on each side of the interface, and the same atoms of each slab alone, for up to three pairs of endings. The values are those of the pair with the highest work of separation less the cost of its two cuts, which is the potential's less what the bare slabs gain in DFT. Band edges are those of the unstrained bulk crystals in HSE06, plus any spin–orbit shift from r²SCAN in VASP, lined up by the atoms' potentials in each slab's middle, and followed to the interface along any field there.", "check_against_measurements": {"summary": "The barriers were compared with published measurements on 249 pairs, whatever face was measured and with a pair's two barriers related by its measured gap, and were 0.45 eV off for electrons and 0.53 for holes (root mean square), with the largest misses on wide gaps. Their differences between two substrates under one metal beat predicting none, though for electrons only narrowly without the gaps of over 5 eV, but those between two metals on one substrate didn't: they were 0.44 eV off against 0.38, though 70% of those measured at 0.2 eV or more had the right sign. The works were compared with those of 62 pairs, mostly from liquid drops on ceramics or glass and then raised by 28% (the median by which the solid metals' calculated surface energies exceed their liquids' measured surface tensions), and were 0.76 J/m² too high on average, most of all on nitrides, SiC and diamond, and their differences were worse than predicting none (1.04 against 0.54 J/m²). The dipole is unchecked. Where two metals' barriers were calculated to differ by 0.65 eV or more, the measured difference was typically a third of that, so a ranking of metals is the calculation's, and may not hold in real contacts. The 25 electron barriers that were calculated at 0.6 eV or less, with 1.5 eV or more for holes, were 0.5 eV too low on average. About a fifth of the library was added after this comparison: most of its magnets, ordered alloys and semimetals, every crystal of over 24 atoms, and those with Pr, Nd or a noble gas. Eleven electron barriers with those metals, seven of them Cr's, were then 0.77 eV off, or 0.43 without Cr on BN, which was 2.2 eV too low. Three more were stopped unfinished.", "properties": {"electron barrier": {"bar": "missed, with an error in a change of substrate of 0.63 eV, against a bar of 0.40 and 1.31 for predicting no change", "least_change_taken_as_resolved": "0.65 eV"}, "hole barrier": {"bar": "missed, with an error in a change of substrate of 0.80 eV, against a bar of 0.40 and 1.71 for predicting no change", "least_change_taken_as_resolved": "0.8 eV"}}, "failed": {"a barrier's change between two metals on one substrate": "an error of 0.44 eV, against a bar of 0.40 and 0.38 for predicting no change", "work of separation": "an error in a change of 1.04 J/m², against a bar of 0.45 and 0.54 for predicting no change"}}, "known_limit": "Against measurements of liquid metals on crystals with a gap, this method's works of separation did worse than predicting no change. They are those of ideal, clean faces, and can be many times the measured ones, above all on diamond, SiC and nitrides.", "warnings": ["Nothing tests how far the two crystals would react in time, or whether this interface could be grown. Other faces, endings or oxygen contents can give very different values."], "substrate": {"formula": "MoTe2", "space_group": "P6_3/mmc", "lattice_lengths_A": [3.546, 3.546, 14.239], "face": "(0001)", "cells_in_the_ending": 1, "outer_planes_before_relaxing": "Te, Mo at 1.8 Å", "on_the_relaxed_bare_face": "each element's outermost atom lies at a depth of 0.0 Å for Te and 1.8 Å for Mo", "hse06_gap_eV": 1.21, "r2scan_rvv10_gap_without_spin_orbit_coupling_eV": 0.9, "spin_orbit_coupling_included": true, "bare_ionisation_energy_eV": 5.14, "bare_electron_affinity_eV": 3.93}, "film": {"formula": "LaMg2", "space_group": "Fd-3m", "lattice_lengths_A": [8.759, 8.759, 8.759], "face": "(111)", "cells_in_the_ending": 1, "outer_planes_before_relaxing": "La, Mg at 0.6 Å, La at 1.3 Å", "on_the_relaxed_bare_face": "each element's outermost atom lies at a depth of 0.0 Å for La and 0.4 Å for Mg", "note": "The lattice lengths are the unstrained crystal's, and the bare levels the strained film's.", "bare_work_function_eV": 3.12}, "fit": "1 cell of LaMg₂(111) on 3 of MoTe₂(0001), with [1-10] along [1-100], in 32.7 Å² and 54 atoms; the film is strained by −0.8% and −0.8% in the plane and +0.7% along its normal", "values": {"electron_barrier_eV": 0.29, "hole_barrier_eV": 0.92, "work_of_separation_J_per_m2": 1.1, "shortest_distance_across_A": 3.19, "interface_dipole_eV": -1.1}, "standard_errors": {}, "definitions": {"electron_barrier_eV": "The substrate's conduction edge less the Fermi level.", "hole_barrier_eV": "The Fermi level less the substrate's valence edge.", "work_of_separation_J_per_m2": "The energy to part the interface into two relaxed slabs, with the film still strained.", "shortest_distance_across_A": "The shortest distance between an atom of the substrate and one of the film.", "interface_dipole_eV": "How far joining raises the film's levels against the substrate's, from where a common vacuum level puts them."}, "search": ["the learned potential PET-MAD, with D3's dispersion, relaxed 32 placings of 2 pairs of endings, and has a work of separation of 1.27 J/m² for this one", "MoTe₂ ends, before relaxing and in one cell of its face, in Te, Mo at 1.8 Å", "LaMg₂ ends, before relaxing and in one cell of its face, in La, Mg at 0.6 Å, La at 1.3 Å"], "other_endings": ["in the same DFT with LaMg₂ ending in Mg₃, La at 1.9 Å, Mg at 2.5 Å, which ranks 0.49 J/m² behind: electron barrier 0.28 eV, hole barrier 0.92 eV, dipole −0.36 eV and work of separation 0.60 J/m², with a bare work function of 3.85 eV for LaMg₂ and Mg–Te nearest across (its joined cell's furthest atom, of La, moved 0.23 Å)"], "bonding": "shortest distance across 3.19 Å (La–Te, the film's atom first); contacts within 1.17 times their covalent radii and 0.7 Å of both atoms' shortest: La–Te 18.4 per nm² at 3.19–3.54 Å", "structure": {"cell_A": [[0.0, 6.142, 0.0], [-5.319, -3.071, 0.0], [0.0, 0.0, 53.76]], "symbols": "Te Mo Te Te Mo Te Te Mo Te Te Mo Te Te Mo Te Te Mo Te Te Mo Te Te Mo Te Te Mo Te Te Mo Te Te Mo Te Te Mo Te Mg Mg Mg La Mg La Mg Mg Mg La Mg La Mg Mg Mg La Mg La", "substrate_atoms": 36, "positions_from_the_learned_potential_A": [[-1.78, 1.02, 6.87], [-3.55, 2.05, 8.66], [-1.78, 1.02, 10.45], [-3.55, 2.05, 13.93], [-1.77, 1.02, 15.73], [-3.55, 2.05, 17.52], [-1.77, 1.02, 21.05], [-3.55, 2.05, 22.85], [-1.77, 1.02, 24.64], [-3.56, 2.05, 28.04], [-1.95, 0.93, 29.89], [-3.49, 2.1, 31.79], [-3.55, -2.05, 6.87], [-0.01, 2.05, 8.66], [-3.55, -2.05, 10.45], [0.0, 2.05, 13.93], [-3.55, -2.05, 15.73], [0.0, 2.05, 17.52], [-3.55, -2.05, 21.05], [0.0, 2.05, 22.85], [-3.55, -2.05, 24.64], [-0.0, 2.07, 28.27], [-3.37, 4.0, 29.88], [-5.31, -1.05, 31.48], [-0.0, 4.09, 6.87], [-1.78, -1.02, 8.66], [-0.01, 4.09, 10.45], [-1.77, 5.12, 13.93], [0.0, 4.09, 15.73], [-1.77, 5.12, 17.52], [0.0, 4.09, 21.05], [-1.77, 5.12, 22.85], [0.0, 4.09, 24.64], [-1.75, 5.12, 28.04], [-0.0, 4.31, 29.94], [-1.83, -0.98, 31.8], [-2.7, 2.51, 46.89], [-0.02, 0.97, 46.89], [-2.69, -0.57, 46.89], [-0.03, 4.04, 45.07], [-3.57, 4.04, 44.42], [-1.8, 0.98, 43.87], [-4.45, -0.56, 41.93], [-1.8, 4.05, 41.94], [-4.45, 2.51, 41.93], [-1.79, 0.98, 40.02], [-0.02, 4.05, 39.39], [-3.57, 4.04, 38.76], [-0.91, 5.57, 36.88], [-3.54, 0.97, 36.9], [-0.9, 2.47, 36.92], [-3.56, 4.05, 34.6], [-1.78, 0.95, 34.39], [-5.32, 0.87, 34.06]], "relaxed_positions_A": [[-1.78, 1.02, 6.87], [-3.55, 2.05, 8.66], [-1.78, 1.02, 10.45], [-3.55, 2.05, 13.93], [-1.77, 1.02, 15.73], [-3.55, 2.05, 17.52], [-1.77, 1.02, 21.05], [-3.55, 2.05, 22.85], [-1.77, 1.02, 24.64], [-3.56, 2.02, 28.11], [-1.76, 1.01, 29.9], [-3.51, 2.08, 31.71], [-3.55, -2.05, 6.87], [-0.01, 2.05, 8.66], [-3.55, -2.05, 10.45], [0.0, 2.05, 13.93], [-3.55, -2.05, 15.73], [0.0, 2.05, 17.52], [-3.55, -2.05, 21.05], [0.0, 2.05, 22.85], [-3.55, -2.05, 24.64], [-0.01, 2.06, 28.09], [-3.56, 4.1, 29.85], [-5.3, -1.1, 31.72], [-0.0, 4.09, 6.87], [-1.78, -1.02, 8.66], [-0.01, 4.09, 10.45], [-1.77, 5.12, 13.93], [0.0, 4.09, 15.73], [-1.77, 5.12, 17.52], [0.0, 4.09, 21.05], [-1.77, 5.12, 22.85], [0.0, 4.09, 24.64], [-1.75, 5.1, 28.1], [-0.01, 4.07, 29.94], [-1.84, -1.02, 31.71], [-2.69, 2.53, 47.02], [-0.01, 0.99, 47.02], [-2.68, -0.55, 47.02], [-0.02, 4.06, 45.21], [-3.56, 4.06, 44.56], [-1.79, 1.0, 44.0], [-4.44, -0.54, 42.07], [-1.79, 4.07, 42.07], [-4.44, 2.53, 42.07], [-1.78, 1.0, 40.15], [-0.01, 4.07, 39.52], [-3.56, 4.05, 38.83], [-0.92, 5.59, 36.99], [-3.55, 0.99, 36.98], [-0.89, 2.51, 36.99], [-3.56, 4.04, 34.61], [-1.79, 0.99, 34.43], [-5.32, 1.01, 34.11]], "largest_force_eV_per_A": 0.033}, "run_times": ["structure search with the learned potential PET-MAD and D3 (54 atoms): 80 s on 16 vCPUs (Intel Xeon).", "r²SCAN+rVV10 potentials and edges of a bulk crystal in our DFT code (6 atoms): 4 s on 16 vCPUs (AMD EPYC).", "HSE06 band edges of a bulk crystal in our DFT code (6 atoms): 31 s on 16 vCPUs (Intel Xeon).", "r²SCAN+rVV10 relaxation of a slab in our DFT code, 5 runs (18 to 54 atoms): 29 to 220 s each on 16 vCPUs (AMD EPYC, Intel Xeon).", "r²SCAN+rVV10 single point of a slab in our DFT code, 5 runs (18 to 54 atoms): 17 to 259 s each on 16 vCPUs (AMD EPYC, Intel Xeon)."]}